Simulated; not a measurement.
{"property": "nucleation of a metal on a surface: a small cluster, flat against heaped", "metal": "Re", "atoms": 3, "substrate": "monolayer 1T-PtSe₂", "series": ["Re clusters on monolayer 1T-PtSe₂, by the number of atoms", "Clusters of 3 atoms on monolayer 1T-PtSe₂, by the metal", "Clusters of 3 Re atoms, by the substrate"], "slab": "It's one free-standing layer. Its cell has 48 atoms.", "method": "Plane-wave PAW DFT, with a dipole correction, a 2×2 k-mesh and 0.03 eV of Gaussian smearing, from which the energies are extrapolated to none. r²SCAN+rVV10 (cutoff 570 eV) chose the structures. PBEsol (420 eV) and rev-vdW-DF2 (420 eV) relaxed those again wherever they give a value, with no wider search. Each of these has its own lattice constant. In the DFT code each final energy had a search for lower electronic states with collinear spins, which doesn't try every magnetic order. There is no spin–orbit, zero-point or thermal term, and no vibrations were calculated. The free atom is in each method's lowest state, which needn't be the real atom's.", "search": "The learned potentials PET-MAD-S v1.6.0 and PET-OMat-S v1.0.0 (with D3) and a third one relaxed 370 random, grown and altered starts, and any that split or came within 4.3 Å of its periodic image was dropped. r²SCAN+rVV10 at 450 eV on a 1×1 k-mesh shifted off Γ began to relax 16 of their low structures, and went on with 5, of which 3 had the full settings. A potential also chose some of the relaxations' steps, but every structure here ends on DFT's own forces (at most 0.06 eV/Å, or 0.08 in the other relaxed methods).", "definitions": "A cluster is heaped if an atom sits on top of others, or stands over 1.2 Å above one and clearly further from the slab, so an upright one counts. Any other is called flat, and can be tilted, puckered or even three-dimensional. Either may be a saddle. One under which a bond of the slab has parted counts apart, as reacted. Reactions, alloying and defects weren't searched for. But for their difference, the energies are of the lower of flat and heaped, and a positive binding is a gain.", "known_errors": "This method missed our own marks against measurements. In r²SCAN+rVV10, dimers' binding on metals had a median error of 47% (0.09 eV; always guessing the measured median gives 34%), too strong in 6 of 14, with the right sign in 10 of 11 changes over 0.1 eV. Lone atoms' binding, nearly all on metals, had a median error of 26% (0.53 eV; always guessing the measured median gives 15%), too strong in 21 of 26, with the right sign in 48 of 62 changes over 0.1 eV. Whether the flat cluster of six is the lower gave the observed wetting in 50 of 59 pairs, and wrongly said 'wets' in 9 and 'does not wet' in 0, while guessing that metals alone are wetted gets 50. No nitride, silica or passivated face was among these. A search of twice the effort from another seed, on 25 random pairs of this sort, ended over 0.1 eV lower for 8 of 129 structures and as much higher for 1 (by at most 1.2 eV, or 11% of that one's binding against free atoms). It found 6 forms that the first hadn't, and missed 3. With a denser mesh (and a metal one layer thicker) or a wider sheet, the binding per atom of 12 clusters of four against free atoms moved by at most 0.09 eV (2%). Heaped less flat moved by at most 0.11 eV (10% of its mean size), but for one case whose new search missed the lowest heap, by 2.0 eV.", "doubts": ["Some of these results are doubtful; see the notes after them."], "note": "Its flat form's atoms differ in height by 0.8 Å, so that form isn't a level layer.", "energies_eV": {"heaped less flat, for the whole cluster (positive if flat is lower)": {"r²SCAN+rVV10": -0.55, "PBEsol": -0.96}, "binding per atom, against lone adatoms": {"r²SCAN+rVV10": 1.74, "PBEsol": 1.88}, "binding of the last atom, against a lone adatom": {"r²SCAN+rVV10": 3.17, "PBEsol": 3.69}, "energy per atom over the bulk metal": {"r²SCAN+rVV10": 4.02, "PBEsol": 3.89}, "binding per atom, against free atoms": {"r²SCAN+rVV10": 3.94, "PBEsol": 4.9}}, "agreement_on_the_sign": {"heaped less flat, for the whole cluster (positive if flat is lower)": "all 2 methods agree", "binding per atom, against lone adatoms": "all 2 methods agree"}, "changes_of_form": ["In rev-vdW-DF2 the heaped cluster reacted with the surface."], "reacted_over_the_lowest_intact_in_r²SCAN+rVV10_eV": -5.17, "structures_in_r²SCAN+rVV10": {"surface_cell_ang": [[14.74, 0.0], [7.37, 12.76]], "flat": {"shape": "planar", "raised_atoms": 0, "distances_between_neighbours_ang": [2.21, 2.34, 2.69], "each_atom's_nearest_in_the_slab_ang": ["Se 2.44", "Se 2.42, Se 2.71", "Se 2.36, Se 2.47"], "heights_over_the_clean_slab's_highest_atom_but_H_ang": [2.11, 1.98, 1.28], "largest_move_of_a_slab_atom_but_H_ang": 0.61, "bader_charge_e": 1.01, "atoms'_Hirshfeld_moments_muB": [0.2, 1.6, 1.3], "moment_of_the_cell_muB": 3.0, "highest_filled_and_lowest_empty_level_on_the_mesh_from_the_vacuum_eV": [-4.79, -4.56], "binding_within_the_cluster_lifted_off_and_frozen_eV": 6.43, "binding_of_that_frozen_cluster_to_the_slab_eV": 4.84, "distance_to_its_periodic_image_ang": 12.3, "atoms_from_its_middle_ang": ["Re -0.35 -1.13 0.32", "Re -1.06 0.96 0.19", "Re 1.41 0.17 -0.51"], "nearest_slab_atoms_ang": ["Se 0.29 1.98 -1.54", "Se -1.22 -1.70 -1.89", "Se 2.50 -1.71 -1.70", "Se -3.01 1.57 -1.60", "Pt 2.57 0.40 -3.04", "Pt -1.22 0.54 -3.08"]}, "heaped": {"shape": "planar", "raised_atoms": 1, "distances_between_neighbours_ang": [2.27, 2.27, 2.75], "each_atom's_nearest_in_the_slab_ang": ["Se 2.37, Se 2.42, Se 2.67", "Se 3.40", "Se 2.37, Se 2.42, Se 2.67"], "heights_over_the_clean_slab's_highest_atom_but_H_ang": [1.26, 3.06, 1.26], "largest_move_of_a_slab_atom_but_H_ang": 0.27, "bader_charge_e": 0.9, "atoms'_Hirshfeld_moments_muB": [0.5, -0.3, 0.5], "moment_of_the_cell_muB": 1.0, "highest_filled_and_lowest_empty_level_on_the_mesh_from_the_vacuum_eV": [-4.58, -4.38], "binding_within_the_cluster_lifted_off_and_frozen_eV": 6.41, "binding_of_that_frozen_cluster_to_the_slab_eV": 5.4, "distance_to_its_periodic_image_ang": 12.0, "atoms_from_its_middle_ang": ["Re 0.69 -1.19 -0.60", "Re -0.01 0.00 1.20", "Re -0.68 1.19 -0.60"], "nearest_slab_atoms_ang": ["Se -1.24 -0.72 -1.89", "Se 2.65 -0.58 -1.90", "Se 0.82 2.59 -1.90", "Se -2.69 2.52 -1.76", "Se 0.83 -3.59 -1.76", "Pt 0.85 -1.64 -3.38", "Pt -0.99 1.55 -3.38"]}, "reacted": {"shape": "planar", "distances_between_neighbours_ang": [2.44, 2.45, 2.45], "each_atom's_nearest_in_the_slab_ang": ["Se 2.42, Pt 2.52, Pt 2.72", "Se 2.38, Se 2.42, Se 2.49", "Pt 2.47, Se 2.47, Se 2.54, Se 2.54, Pt 2.64, Pt 2.73"], "heights_over_the_clean_slab's_highest_atom_but_H_ang": [0.11, 0.93, -0.37], "slab_bonds_parted": {"Pt–Se": 5}, "largest_move_of_a_slab_atom_but_H_ang": 2.51, "bader_charge_e": 1.99, "atoms'_Hirshfeld_moments_muB": [0.7, 0.2, 0.0], "moment_of_the_cell_muB": 1.0, "highest_filled_and_lowest_empty_level_on_the_mesh_from_the_vacuum_eV": [-5.12, -4.8], "distance_to_its_periodic_image_ang": 12.5, "atoms_from_its_middle_ang": ["Re -1.39 0.20 -0.11", "Re 0.49 -1.12 0.71", "Re 0.91 0.91 -0.59"], "nearest_slab_atoms_ang": ["Se -1.30 -0.58 2.18", "Se 0.74 -3.43 0.06", "Pt 0.54 -0.96 -2.16", "Se 2.80 -0.20 0.55", "Pt -2.86 -0.98 -1.79", "Se 0.73 1.43 -3.07", "Se 0.73 3.42 -0.18", "Pt 2.61 2.53 -1.81", "Pt -1.11 2.42 -1.66", "Se -4.63 0.12 -0.30", "Se -2.86 1.23 -2.97"]}}, "lone_adatom": {"binding_against_the_free_atom_eV": {"r²SCAN+rVV10": 2.19, "PBEsol": 3.01, "rev-vdW-DF2": 2.5}, "in_r²SCAN+rVV10": {"each_atom's_nearest_in_the_slab_ang": ["Se 2.35, Se 2.35, Se 2.35"], "heights_over_the_clean_slab's_highest_atom_but_H_ang": [1.21], "largest_move_of_a_slab_atom_but_H_ang": 0.28, "bader_charge_e": 0.5, "atoms'_Hirshfeld_moments_muB": [1.8], "moment_of_the_cell_muB": 3.0, "work_function_eV": 4.83}}, "free_atom's_unpaired_electrons": {"r²SCAN+rVV10": 5.0, "PBEsol": 5.0, "rev-vdW-DF2": 5.0, "HSE06+D3(BJ)": 5.0}, "bulk_metal_cohesive_energy_eV": {"r²SCAN+rVV10": 7.96, "PBEsol": 8.79, "rev-vdW-DF2": 8.08}, "clean_slab_in_r²SCAN+rVV10": {"band_edges_from_the_vacuum_on_a_3x3_mesh_through_Gamma_eV": [-5.95, -4.36]}, "other_runs": "Those of the lone adatom, the clean slab and the other references are in this pair's record of two atoms, and each smaller cluster's in its own.", "notes_on_the_results": {"doubts": ["With 1, 2 and 3 Re a reacted structure lies lower in r²SCAN+rVV10, so the intact ones that the energies use are only metastable.", "The program questioned the state or energy of the flat cluster of 2 in HSE06+D3(BJ) (changed_filling)."]}, "run_times": ["relaxations with a learned potential, and not DFT, 3 runs (51 atoms): 1 to 15 s each on one shared H100.", "search for a cluster's structures on the learned potential PET-MAD-S v1.6.0 (51 atoms): 157 s on 8 vCPUs (Intel Xeon).", "search for a cluster's structures on the learned potential PET-OMat-S v1.0.0 (51 atoms): 332 s on 8 vCPUs (AMD EPYC).", "r²SCAN+rVV10 points of a first look at a cluster, in the DFT code, 8 runs (51 atoms): 18 to 24 s each on one H100.", "r²SCAN+rVV10 points of a first look at a cluster (first steps chosen on PET-MAD-S v1.6.0, corrected to them), in the DFT code, 4 runs (51 atoms): 25 to 39 s each on one H100.", "r²SCAN+rVV10 points of a first look at a cluster (first steps chosen on PET-OMat-S v1.0.0, corrected to them), in the DFT code, 4 runs (51 atoms): 24 to 29 s each on one H100.", "r²SCAN+rVV10 points that relax a cluster (first steps chosen on PET-OMat-S v1.0.0, corrected to them), in the DFT code, 3 runs (51 atoms): 31 to 88 s each on one H100.", "r²SCAN+rVV10 points that relax a cluster, in the DFT code (51 atoms): 41 s on one H100.", "r²SCAN+rVV10 points that relax a cluster (first steps chosen on PET-MAD-S v1.6.0, corrected to them), in the DFT code (51 atoms): 41 s on one H100.", "r²SCAN+rVV10 points that relax a cluster, with the search for lower states, in the DFT code (51 atoms): 65 s on one H100.", "r²SCAN+rVV10 points that relax a cluster, with the search for lower states (first steps chosen on PET-OMat-S v1.0.0, corrected to them), in the DFT code, 2 runs (51 atoms): 72 to 81 s each on one H100.", "PBEsol points that relax a cluster, with the search for lower states, in the DFT code (51 atoms): 31 s on one H100.", "rev-vdW-DF2 points that relax a cluster, with the search for lower states, in the DFT code (51 atoms): 46 s on one H100.", "r²SCAN+rVV10 single points of a cluster lifted off its slab, with the search for lower states, in the DFT code, 2 runs (3 atoms): 20 to 26 s each on one H100.", "PBEsol points that relax a cluster, with the search for lower states (first steps chosen on PET-OMat-S v1.0.0, corrected to them), in the DFT code (51 atoms): 41 s on one H100.", "rev-vdW-DF2 points that relax a cluster, with the search for lower states (first steps chosen on PET-OMat-S v1.0.0, corrected to them), in the DFT code (51 atoms): 68 s on one H100."]}